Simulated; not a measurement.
{"series": "Wet etching by HF₂⁻ with NH₄⁺, with 3 further water molecules: Si–N(SiH₃)₂, with NH₂ or F on the centre", "what_changes": "the number of F groups on the centre", "about": "These values are gathered from the members' own records, and the series may have further members that aren't given here. A pair of members is compared in the methods that have both. The methods disagree on it if two put it in opposite orders, each by more than any stated margin, and it's otherwise too close to tell if one is within that margin. Signs are counted likewise. A percentage is null where the mean size is within the margin. Agreement between methods doesn't show that they're right.", "quantities": [{"quantity": "the free-energy barrier at 25 °C, in kJ/mol, as the largest rise from the separate reactants, their complex or an intermediate", "methods_and_checks": ["Each cluster is a free molecule, whose name gives the bond that breaks after a dash, or as atoms 1 and 2 of its SMILES, and one step's rate isn't a film's etch rate. The functionals' values are def2-TZVPD single points by PySCF 2.15.1, in SMD water unless another continuum is named, on B3LYP-D4's structures, which a learned potential proposed, and with B3LYP-D4's vibrations. Any CCSD(T) is Psi4 1.11's DLPNO, with MP2's correction to the basis limit and ωB97M-V's solvation. The separate reactants are the cluster alone, and the etchant with its waters, each at 1 mol/L but for water, which is pure. Every method's barrier is along the path whose top is the lowest found by ωB97M-V, though it may start from a minimum beside that path, and every method's highest free energy is on that same path, which needn't be the lowest by the other methods. These calculations missed their check against measurements. ωB97M-V's barriers are 13 kJ/mol (17%) off on average for molecules in water, and order 49 of 53 clearly different pairs rightly, but its differences are about as far off as the measured ones are large. Against films' etch rates it's 27 kJ/mol (30%) off for Si, Ge and their compounds, and 44 (54%) too low for metals' oxides. It orders only 24 of 35 clear pairs of films rightly, and wrongly makes nitride faster than silica in dilute HF, and Ge slower than Si in H₂O₂.", "The etchant's parts start together, and the cost of bringing them together from a dilute bath is left out."]}, {"quantity": "the path's highest free energy above the separate reactants at 25 °C, in kJ/mol", "methods_and_checks": ["Each cluster is a free molecule, whose name gives the bond that breaks after a dash, or as atoms 1 and 2 of its SMILES, and one step's rate isn't a film's etch rate. The functionals' values are def2-TZVPD single points by PySCF 2.15.1, in SMD water unless another continuum is named, on B3LYP-D4's structures, which a learned potential proposed, and with B3LYP-D4's vibrations. Any CCSD(T) is Psi4 1.11's DLPNO, with MP2's correction to the basis limit and ωB97M-V's solvation. The separate reactants are the cluster alone, and the etchant with its waters, each at 1 mol/L but for water, which is pure. Every method's barrier is along the path whose top is the lowest found by ωB97M-V, though it may start from a minimum beside that path, and every method's highest free energy is on that same path, which needn't be the lowest by the other methods. These calculations missed their check against measurements. ωB97M-V's barriers are 13 kJ/mol (17%) off on average for molecules in water, and order 49 of 53 clearly different pairs rightly, but its differences are about as far off as the measured ones are large. Against films' etch rates it's 27 kJ/mol (30%) off for Si, Ge and their compounds, and 44 (54%) too low for metals' oxides. It orders only 24 of 35 clear pairs of films rightly, and wrongly makes nitride faster than silica in dilute HF, and Ge slower than Si in H₂O₂.", "The etchant's parts start together, and the cost of bringing them together from a dilute bath is left out."], "members": [{"member": "Si(NH₂)₃–N(SiH₃)₂", "ωB97M-V": 31.2, "PBE0-D3(BJ)": 29.5, "r²SCAN-D4": 23.9, "LC-ωPBE-D3(BJ)": 37.4, "ωB97M-V in C-PCM": 47.0}, {"member": "Si(NH₂)F₂–N(SiH₃)₂", "ωB97M-V": 32.8, "PBE0-D3(BJ)": 38.1, "r²SCAN-D4": 28.0, "LC-ωPBE-D3(BJ)": 38.1, "ωB97M-V in C-PCM": 38.1}, {"member": "SiF₃–N(SiH₃)₂", "ωB97M-V": 28.6, "PBE0-D3(BJ)": 36.5, "r²SCAN-D4": 28.8, "LC-ωPBE-D3(BJ)": 33.0, "ωB97M-V in C-PCM": 35.2}], "agreement": {"margin": 4.0, "all methods": {"on_each_member's_sign": {"agree": 3, "disagree": 0}, "on_each_pair's_order": {"agree": 0, "disagree": 2, "too_close_to_tell": 1}}, "PBE0-D3(BJ) against ωB97M-V": {"on_each_member's_sign": {"agree": 3, "disagree": 0}, "on_each_pair's_order": {"agree": 0, "disagree": 0, "too_close_to_tell": 3}, "mean_difference": 3.83, "mean_absolute_difference_as_percent_of_the_mean_size": 16.1, "mean_absolute_difference_in_changes_between_members_as_percent_of_their_mean_size": null}, "r²SCAN-D4 against ωB97M-V": {"on_each_member's_sign": {"agree": 3, "disagree": 0}, "on_each_pair's_order": {"agree": 0, "disagree": 0, "too_close_to_tell": 3}, "mean_difference": -3.97, "mean_absolute_difference_as_percent_of_the_mean_size": 13.3, "mean_absolute_difference_in_changes_between_members_as_percent_of_their_mean_size": null}, "LC-ωPBE-D3(BJ) against ωB97M-V": {"on_each_member's_sign": {"agree": 3, "disagree": 0}, "on_each_pair's_order": {"agree": 1, "disagree": 0, "too_close_to_tell": 2}, "mean_difference": 5.3, "mean_absolute_difference_as_percent_of_the_mean_size": 17.2, "mean_absolute_difference_in_changes_between_members_as_percent_of_their_mean_size": null}, "ωB97M-V in C-PCM against ωB97M-V": {"on_each_member's_sign": {"agree": 3, "disagree": 0}, "on_each_pair's_order": {"agree": 0, "disagree": 0, "too_close_to_tell": 3}, "mean_difference": 9.23, "mean_absolute_difference_as_percent_of_the_mean_size": 29.9, "mean_absolute_difference_in_changes_between_members_as_percent_of_their_mean_size": null}}}]}